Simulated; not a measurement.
{"formula": "Sr2YBiO6", "space_group": "C2/m", "property": "Bader charges", "method": {"name": "r²SCAN, with Bader's analysis of the density", "program": "our DFT code", "known_error": "In our tests on over 100 crystals, our DFT code's and VASP's mean charges of an element differed by 0.01 e in the median, and by about 0.3 e at most, in perchlorates, where our DFT code's match a calculation with all the electrons."}, "notes": ["A Bader charge is not an oxidation state: in a salt it's usually smaller, and in an alloy it also counts how the atoms share the space.", "Our own script averages the atoms' charges, and gives any maximum of the density on a bond between two like atoms of a non-metal or metalloid to those atoms.", "The values leave out spin–orbit coupling.", "The remaining notes are on the crystal's structure and ground state.", "The gap in r²SCAN is typically 20 to 30% too narrow, by our tests."], "structure": {"cell": {"a": 10.239, "b": 5.957, "c": 5.975, "beta": 125.04}, "sites": [["Sr", "4i", 0.248, 0, 0.7317], ["Y", "2a", 0, 0, 0], ["Bi", "2d", 0, 0.5, 0.5], ["O", "4i", 0.2596, 0, 0.1621], ["O", "8j", 0.0553, 0.2552, 0.3148]], "relaxed_in": "r²SCAN", "starting_structure": "a guess, made by putting other elements into a known structure and scaling its cell"}, "values": {"mean_charges_e": {"Sr": 1.63, "Y": 2.22, "Bi": 2.61, "O": -1.35}, "mean_basin_volumes_Å3": {"Sr": 17.3, "Y": 12.0, "Bi": 12.2, "O": 15.1}}, "ground_state": {"method": "r²SCAN", "program": "our DFT code", "energy_above_hull_meV_per_atom": 13, "magnetic_order": "none"}, "notes_on_the_results": {"notes": ["The remaining notes are on the crystal's structure and ground state.", "The crystal lies 13 meV per atom above another structure of this formula, one built by analogy with a form of Sr₂DyBiO₆, in space group P2_1/c."]}, "run_times": {"this_property": ["Our DFT code, r²SCAN single point with Bader charges (10 atoms, 294 k-points): 25 s on 4 vCPUs (Intel Xeon)."]}}